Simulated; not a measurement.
{"formula": "Na3IrF6", "space_group": "P2_1/c", "property": "effective masses", "method": {"name": "r²SCAN without spin–orbit coupling or phonons, as the bare bands' conductivity masses, averaged over each edge's carriers at 300 K", "program": "The DFT code and BoltzTraP2 26.3.1"}, "notes": ["A carrier's mass is the harmonic mean over directions.", "The distance to the next band is the least at one k-point, among the states within 0.1 eV of the edge.", "A density-of-states mass gives the effective density of states at 300 K, and can lie under the conductivity mass where a band isn't parabolic.", "Spin–orbit coupling on its heavy atoms can change the masses markedly.", "Values are capped at 50 mₑ. A heavier mass is only rough, and the interpolation's noise can make it far too light.", "Coordinates of k are in the reciprocal axes of the conventional cell.", "The remaining notes are on the crystal's structure and ground state.", "In our tests on compounds of Rh, Ir, Pd, Pt or Au with oxygen or a halogen, the gap in r²SCAN was typically 30 to 50% narrower than HSE06's, which may itself be too wide.", "With spin–orbit coupling a gap in r²SCAN is usually too narrow, so it needn't be nearer the real one than the gap without."], "caution": "Some of these results are doubtful; see the notes after them.", "structure": {"cell": {"a": 5.51, "b": 5.787, "c": 9.607, "beta": 124.2}, "sites": [["Na", "2a", 0, 0, 0], ["Na", "4e", 0.2221, 0.0655, 0.7434], ["Ir", "2d", 0.5, 0, 0.5], ["F", "4e", 0.1428, 0.1814, 0.4413], ["F", "4e", 0.249, 0.7126, 0.4235], ["F", "4e", 0.3971, 0.0652, 0.2663]], "relaxed_in": "r²SCAN", "starting_structure": "a guess, made by putting other elements into another crystal's structure, and relaxing or resizing it with learned potentials"}, "values": {"electron_mass_mₑ": 7.5, "electron_masses_by_direction_mₑ": {"along b": 5.8, "at 8° from c": 7.4, "at 8° from the normal to the bc plane": 11}, "electron_density_of_states_mass_mₑ": 9.9, "effective_density_of_conduction_states_at_300_K_per_cm3": 7.8e+20, "conduction_bottom_at": "Γ", "distance_to_the_next_conduction_band_eV": 0.0, "hole_mass_mₑ": "over 50", "hole_masses_by_direction_mₑ": {"at 25° from [101]": 49, "along b": "over 50", "at 11° from [10−1]": "over 50"}, "hole_density_of_states_mass_mₑ": 29, "effective_density_of_valence_states_at_300_K_per_cm3": 3.8e+21, "valence_top_at": "Γ", "distance_to_the_next_valence_band_eV": 0.0}, "ground_state": {"method": "r²SCAN", "program": "dft", "energy_above_hull_meV_per_atom": 4, "magnetic_order": "none"}, "notes_on_the_results": {"notes": ["Holes, whose edge lies at Γ: 49.3 mₑ at 25° from [101], 66 along b and 69 at 11° from [10−1], with a harmonic mean of 60. Their density-of-states mass, with all bands and valleys, is 28.5 mₑ. At the edge's own wavevector, the next band lies 0.07 eV lower. Among the states within 0.1 eV of the edge, that vertical distance falls to zero.", "With spin–orbit coupling the valence top is at a point near k = (0, 0.25, 0), so the holes' masses may differ from these."], "on_the_method": {"known_error": "We have no test on bands as narrow as its electrons' and holes', whose masses depend strongly on the functional, and whose real carriers often hop as small polarons."}}, "run_times": {"this_property": ["r²SCAN single point with band energies, 5 runs (20 atoms, 36 k-points): from 7 s (bands at 67 k-points) to 18 s (bands at 320 k-points) on 16 vCPUs, summing to 67 s.", "BoltzTraP2, band interpolation and Boltzmann transport (20 atoms, 10 bands, 359 irreducible k-points): 7 s on 4 vCPUs (AMD EPYC).", "Together these used 18 vCPU-minutes."]}}